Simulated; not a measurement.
{"material": "P6₄22 TaSi₂(10-10) on Pbam Pb₃O₄(100)", "family": "metals on semiconductors and insulators", "design": {"substrate": "Pb3O4", "film": "TaSi2", "fit": 1}, "method": "One abrupt interface between two stoichiometric slabs in vacuum, at 0 K, with the film strained to the substrate. Indices are on the axes of each space group's standard setting. Each crystal was relaxed beforehand in r²SCAN+rVV10 in VASP. The learned potential PET-MAD ranked its faces and endings, and with D3 chose the arrangement, and but for magnetic metals and some other magnets set the film's thinning and inner displacements and each slab's far face, which DFT holds as they are. r²SCAN+rVV10 in our DFT code (PAW, 480 eV, dipole correction) relaxed up to 6 Å on each side of the interface, and the same atoms of each slab alone, for up to three pairs of endings. The values are those of the pair with the highest work of separation less the cost of its two cuts, which is the potential's less what the bare slabs gain in DFT. Band edges are those of the unstrained bulk crystals in HSE06, plus any spin–orbit shift from r²SCAN in VASP, lined up by the atoms' potentials in each slab's middle, and followed to the interface along any field there.", "check_against_measurements": {"summary": "The barriers were compared with published measurements on 249 pairs, whatever face was measured and with a pair's two barriers related by its measured gap, and were 0.45 eV off for electrons and 0.53 for holes (root mean square), with the largest misses on wide gaps. Their differences between two substrates under one metal beat predicting none, though for electrons only narrowly without the gaps of over 5 eV, but those between two metals on one substrate didn't: they were 0.44 eV off against 0.38, though 70% of those measured at 0.2 eV or more had the right sign. The works were compared with those of 62 pairs, mostly from liquid drops on ceramics or glass and then raised by 28% (the median by which the solid metals' calculated surface energies exceed their liquids' measured surface tensions), and were 0.76 J/m² too high on average, most of all on nitrides, SiC and diamond, and their differences were worse than predicting none (1.04 against 0.54 J/m²). The dipole is unchecked. Where two metals' barriers were calculated to differ by 0.65 eV or more, the measured difference was typically a third of that, so a ranking of metals is the calculation's, and may not hold in real contacts. The 25 electron barriers that were calculated at 0.6 eV or less, with 1.5 eV or more for holes, were 0.5 eV too low on average. About a fifth of the library was added after this comparison: most of its magnets, ordered alloys and semimetals, every crystal of over 24 atoms, and those with Pr, Nd or a noble gas. Eleven electron barriers with those metals, seven of them Cr's, were then 0.77 eV off, or 0.43 without Cr on BN, which was 2.2 eV too low. Three more were stopped unfinished.", "properties": {"electron barrier": {"bar": "missed, with an error in a change of substrate of 0.63 eV, against a bar of 0.40 and 1.31 for predicting no change", "least_change_taken_as_resolved": "0.65 eV"}, "hole barrier": {"bar": "missed, with an error in a change of substrate of 0.80 eV, against a bar of 0.40 and 1.71 for predicting no change", "least_change_taken_as_resolved": "0.8 eV"}}, "failed": {"a barrier's change between two metals on one substrate": "an error of 0.44 eV, against a bar of 0.40 and 0.38 for predicting no change", "work of separation": "an error in a change of 1.04 J/m², against a bar of 0.45 and 0.54 for predicting no change"}}, "known_limit": "Against measurements of liquid metals on crystals with a gap, this method's works of separation did worse than predicting no change. They are those of ideal, clean faces, and can be many times the measured ones, above all on diamond, SiC and nitrides.", "warnings": ["Nothing tests how far the two crystals would react in time, or whether this interface could be grown. Other faces, endings or oxygen contents can give very different values."], "caution": "Some of these results are doubtful; see the notes after them.", "substrate": {"formula": "Pb3O4", "space_group": "Pbam", "lattice_lengths_A": [6.808, 9.883, 3.439], "face": "(100)", "cells_in_the_ending": 1, "outer_planes_before_relaxing": "O₂, Pb₃ at 1.1 Å, O₂ at 2.2 Å", "on_the_relaxed_bare_face": "each element's outermost atom lies at a depth of 0.0 Å for O and 0.9 Å for Pb", "hse06_gap_eV": 1.74, "r2scan_rvv10_gap_without_spin_orbit_coupling_eV": 1.23, "spin_orbit_coupling_included": true, "bare_ionisation_energy_eV": 6.44, "bare_electron_affinity_eV": 4.7}, "film": {"formula": "TaSi2", "space_group": "P6_422", "lattice_lengths_A": [4.767, 4.767, 6.553], "face": "(10-10)", "cells_in_the_ending": 1, "outer_planes_before_relaxing": "Ta, Si₂ at 0.7 Å, Si at 1.3 Å, Ta₂ at 2.1 Å", "on_the_relaxed_bare_face": "each element's outermost atom lies at a depth of 0.0 Å for Ta and 0.4 Å for Si", "note": "The lattice lengths are the unstrained crystal's, and the bare levels the strained film's.", "bare_work_function_eV": 3.92}, "fit": "2 cells of TaSi₂(10-10) on 2 of Pb₃O₄(100), with [0001] along [001], in 68.0 Å² and 152 atoms; the film is strained by +5.0% and +3.7% in the plane and −1.4% along its normal", "values": {"electron_barrier_eV": 0.05, "hole_barrier_eV": 1.69, "work_of_separation_J_per_m2": 2.92, "shortest_distance_across_A": 1.68, "interface_dipole_eV": -0.84}, "standard_errors": {"electron_barrier_eV": 0.2, "hole_barrier_eV": 0.2, "interface_dipole_eV": 0.2}, "definitions": {"electron_barrier_eV": "The substrate's conduction edge less the Fermi level.", "hole_barrier_eV": "The Fermi level less the substrate's valence edge.", "work_of_separation_J_per_m2": "The energy to part the interface into two relaxed slabs, with the film still strained.", "shortest_distance_across_A": "The shortest distance between an atom of the substrate and one of the film.", "interface_dipole_eV": "How far joining raises the film's levels against the substrate's, from where a common vacuum level puts them.", "standard_errors": "Rough allowances for tied endings, a field in a slab, charge in r²SCAN's bands or a semimetal's gap on the k-mesh. They aren't statistical, and leave out the method's own error."}, "search": ["the learned potential PET-MAD, with D3's dispersion, relaxed 32 placings of 2 pairs of endings, and has a work of separation of 3.14 J/m² for this one", "Pb₃O₄ ends, before relaxing and in one cell of its face, in O₂, Pb₃ at 1.1 Å, O₂ at 2.2 Å", "TaSi₂ ends, before relaxing and in one cell of its face, in Ta, Si₂ at 0.7 Å, Si at 1.3 Å, Ta₂ at 2.1 Å", "TaSi₂ is chiral, and the search may have laid it in either hand"], "other_endings": ["in the same DFT with TaSi₂ ending in Si₂, Si at 0.7 Å, Ta₂ at 1.4 Å, Si at 2.2 Å, which ranks 0.55 J/m² behind: electron barrier −0.01 eV, hole barrier 1.75 eV, dipole −0.28 eV and work of separation 2.36 J/m², with a bare work function of 4.41 eV for TaSi₂ and Si–O nearest across (its joined cell's furthest atom, of O, moved 1.71 Å; less sure, for charge in r²SCAN's own bands, a negative barrier, a rearranged joined cell and the start of a reaction or of mixing)"], "bonding": "shortest distance across 1.68 Å (Si–O, the film's atom first); contacts within 1.17 times their covalent radii and 0.7 Å of both atoms' shortest: Si–O 2.9 per nm² at 1.68–1.69 Å, Ta–O 5.9 per nm² at 1.90–2.27 Å, Si–Pb 1.5 per nm² at 2.89 Å", "structure": {"cell_A": [[6.878, 0.0, 0.0], [0.0, 9.883, 0.0], [0.0, 0.0, 50.4]], "symbols": "O O Pb Pb Pb O O O O Pb Pb Pb O O O O Pb Pb Pb O O O O Pb Pb Pb O O O O Pb Pb Pb O O O O Pb Pb Pb O O O O Pb Pb Pb O O O O Pb Pb Pb O O O O Pb Pb Pb O O O O Pb Pb Pb O O O O Pb Pb Pb O O O O Pb Pb Pb O O O O Pb Pb Pb O O O O Pb Pb Pb O O Si Si Si Ta Ta Si Si Si Ta Si Si Si Ta Ta Si Si Si Ta Si Si Si Ta Ta Si Si Si Ta Si Si Si Ta Ta Si Si Si Ta Si Si Si Ta Ta Si Si Si Ta Si Si Si Ta Ta Si Si Si Ta", "substrate_atoms": 98, "positions_from_the_learned_potential_A": [[1.72, 1.01, 7.37], [0.0, 8.01, 7.4], [1.72, 3.1, 8.42], [0.0, 0.05, 8.29], [1.72, 6.94, 8.38], [0.0, 1.98, 9.42], [1.72, 8.99, 9.46], [1.72, 4.05, 10.66], [6.88, 6.85, 10.75], [1.72, 1.83, 11.75], [0.0, 4.95, 11.78], [1.72, 8.05, 11.78], [0.0, 3.03, 12.78], [1.72, 5.83, 12.88], [1.72, 0.89, 14.06], [0.0, 7.97, 14.16], [1.72, 3.09, 15.12], [0.0, 0.0, 15.17], [1.72, 6.79, 15.23], [0.0, 1.91, 16.18], [1.72, 8.99, 16.28], [1.72, 4.05, 17.47], [0.0, 6.85, 17.57], [1.72, 1.85, 18.52], [0.0, 4.94, 18.58], [1.72, 8.04, 18.63], [0.0, 3.03, 19.59], [1.72, 5.83, 19.68], [1.72, 0.89, 20.87], [0.0, 7.97, 20.97], [1.72, 3.09, 21.93], [0.0, 0.0, 21.98], [1.72, 6.79, 22.03], [0.0, 1.91, 22.99], [1.72, 8.99, 23.09], [1.72, 4.05, 24.28], [0.0, 6.85, 24.37], [1.71, 1.82, 24.96], [6.86, 4.9, 25.36], [1.71, 8.02, 25.39], [0.15, 3.07, 26.6], [1.77, 5.79, 26.47], [1.85, 0.77, 28.16], [0.09, 7.75, 27.9], [1.83, 2.98, 28.28], [6.84, 9.76, 28.97], [1.85, 6.55, 28.71], [0.09, 3.08, 30.23], [1.47, 8.55, 30.32], [5.16, 1.01, 7.37], [3.44, 8.01, 7.4], [5.16, 3.1, 8.42], [3.44, 0.05, 8.29], [5.16, 6.94, 8.38], [3.44, 1.98, 9.42], [5.16, 8.99, 9.46], [5.16, 4.05, 10.66], [3.44, 6.85, 10.75], [5.16, 1.83, 11.75], [3.44, 4.95, 11.78], [5.16, 8.05, 11.78], [3.44, 3.03, 12.78], [5.16, 5.83, 12.88], [5.16, 0.89, 14.06], [3.44, 7.97, 14.16], [5.16, 3.09, 15.12], [3.44, 0.0, 15.17], [5.16, 6.79, 15.23], [3.44, 1.91, 16.18], [5.16, 8.99, 16.28], [5.16, 4.05, 17.47], [3.44, 6.85, 17.57], [5.16, 1.85, 18.52], [3.44, 4.94, 18.58], [5.16, 8.04, 18.63], [3.44, 3.03, 19.59], [5.16, 5.83, 19.68], [5.16, 0.89, 20.87], [3.44, 7.97, 20.97], [5.16, 3.09, 21.93], [3.44, 0.0, 21.98], [5.16, 6.79, 22.03], [3.44, 1.91, 22.99], [5.16, 8.99, 23.09], [5.16, 4.05, 24.28], [3.44, 6.85, 24.37], [5.12, 1.79, 26.47], [3.47, 4.91, 25.31], [5.16, 8.11, 25.26], [3.29, 3.03, 26.35], [5.15, 5.75, 26.53], [4.67, 1.9, 28.64], [3.6, 7.85, 28.15], [4.71, 3.48, 30.12], [3.46, 9.82, 29.54], [5.28, 6.5, 28.61], [2.44, 2.02, 31.12], [5.87, 8.59, 31.17], [2.82, 6.47, 43.03], [5.47, 4.29, 43.03], [0.7, 7.85, 42.71], [2.95, 4.1, 42.03], [5.33, 6.66, 42.03], [0.7, 5.37, 41.39], [5.23, 4.21, 40.58], [3.05, 6.56, 40.58], [0.7, 2.91, 40.0], [2.97, 4.21, 39.35], [5.31, 6.55, 39.35], [0.7, 5.38, 38.75], [2.97, 6.62, 38.0], [5.3, 4.14, 38.0], [0.7, 2.92, 37.29], [5.28, 6.69, 36.62], [2.99, 4.07, 36.63], [0.7, 5.39, 35.97], [2.99, 6.67, 35.32], [5.27, 4.1, 35.37], [0.68, 7.87, 34.76], [2.93, 4.13, 33.97], [5.32, 6.62, 33.98], [0.72, 5.42, 33.03], [5.31, 4.13, 32.87], [3.02, 6.67, 32.73], [0.71, 2.88, 32.0], [2.82, 1.53, 43.03], [5.47, 9.23, 43.03], [0.7, 2.91, 42.71], [2.95, 9.04, 42.03], [5.33, 1.72, 42.03], [0.7, 0.43, 41.39], [5.23, 9.15, 40.58], [3.05, 1.61, 40.58], [0.7, 7.85, 40.0], [2.97, 9.15, 39.35], [5.31, 1.61, 39.35], [0.7, 0.44, 38.75], [2.97, 1.67, 38.0], [5.3, 9.08, 38.0], [0.7, 7.85, 37.28], [5.29, 1.74, 36.62], [2.98, 9.01, 36.63], [0.71, 0.44, 35.98], [3.03, 1.74, 35.37], [5.26, 9.04, 35.38], [0.71, 2.92, 34.77], [2.95, 9.08, 33.95], [5.35, 1.68, 33.91], [0.71, 0.46, 33.23], [5.32, 9.02, 32.7], [2.98, 1.7, 32.7], [0.83, 8.0, 32.0]], "relaxed_positions_A": [[1.72, 1.01, 7.37], [0.0, 8.01, 7.4], [1.72, 3.1, 8.42], [0.0, 0.05, 8.29], [1.72, 6.94, 8.38], [0.0, 1.98, 9.42], [1.72, 8.99, 9.46], [1.72, 4.05, 10.66], [6.88, 6.85, 10.75], [1.72, 1.83, 11.75], [0.0, 4.95, 11.78], [1.72, 8.05, 11.78], [0.0, 3.03, 12.78], [1.72, 5.83, 12.88], [1.72, 0.89, 14.06], [0.0, 7.97, 14.16], [1.72, 3.09, 15.12], [0.0, 0.0, 15.17], [1.72, 6.79, 15.23], [0.0, 1.91, 16.18], [1.72, 8.99, 16.28], [1.72, 4.05, 17.47], [0.0, 6.85, 17.57], [1.72, 1.85, 18.52], [0.0, 4.94, 18.58], [1.72, 8.04, 18.63], [0.0, 3.03, 19.59], [1.72, 5.83, 19.68], [1.72, 0.89, 20.87], [0.0, 7.97, 20.97], [1.72, 3.09, 21.93], [0.0, 0.0, 21.98], [1.72, 6.79, 22.03], [0.0, 1.91, 22.99], [1.72, 8.99, 23.09], [1.72, 4.05, 24.28], [0.0, 6.85, 24.37], [1.68, 1.85, 25.07], [6.86, 4.89, 25.4], [1.7, 8.0, 25.46], [0.16, 3.05, 26.62], [1.79, 5.82, 26.48], [1.86, 0.8, 28.16], [0.13, 7.82, 27.81], [1.87, 3.0, 28.37], [6.85, 9.8, 28.96], [1.88, 6.61, 28.73], [0.13, 2.83, 30.16], [1.45, 8.61, 30.29], [5.16, 1.01, 7.37], [3.44, 8.01, 7.4], [5.16, 3.1, 8.42], [3.44, 0.05, 8.29], [5.16, 6.94, 8.38], [3.44, 1.98, 9.42], [5.16, 8.99, 9.46], [5.16, 4.05, 10.66], [3.44, 6.85, 10.75], [5.16, 1.83, 11.75], [3.44, 4.95, 11.78], [5.16, 8.05, 11.78], [3.44, 3.03, 12.78], [5.16, 5.83, 12.88], [5.16, 0.89, 14.06], [3.44, 7.97, 14.16], [5.16, 3.09, 15.12], [3.44, 0.0, 15.17], [5.16, 6.79, 15.23], [3.44, 1.91, 16.18], [5.16, 8.99, 16.28], [5.16, 4.05, 17.47], [3.44, 6.85, 17.57], [5.16, 1.85, 18.52], [3.44, 4.94, 18.58], [5.16, 8.04, 18.63], [3.44, 3.03, 19.59], [5.16, 5.83, 19.68], [5.16, 0.89, 20.87], [3.44, 7.97, 20.97], [5.16, 3.09, 21.93], [3.44, 0.0, 21.98], [5.16, 6.79, 22.03], [3.44, 1.91, 22.99], [5.16, 8.99, 23.09], [5.16, 4.05, 24.28], [3.44, 6.85, 24.37], [5.12, 1.77, 26.46], [3.47, 4.91, 25.32], [5.15, 8.05, 25.35], [3.28, 3.02, 26.33], [5.14, 5.79, 26.54], [4.59, 1.89, 28.59], [3.61, 7.9, 28.11], [4.82, 3.51, 30.05], [3.47, 9.87, 29.57], [5.31, 6.6, 28.66], [2.63, 2.13, 31.04], [5.84, 8.43, 31.11], [2.82, 6.44, 43.04], [5.47, 4.26, 43.05], [0.7, 7.82, 42.73], [2.96, 4.07, 42.05], [5.33, 6.63, 42.04], [0.7, 5.34, 41.4], [5.23, 4.18, 40.59], [3.05, 6.53, 40.59], [0.7, 2.88, 40.01], [2.97, 4.18, 39.37], [5.31, 6.52, 39.36], [0.7, 5.35, 38.77], [2.97, 6.59, 38.01], [5.31, 4.11, 38.02], [0.7, 2.88, 37.3], [5.26, 6.63, 36.61], [3.0, 4.07, 36.61], [0.71, 5.36, 35.97], [2.96, 6.67, 35.28], [5.3, 4.04, 35.34], [0.7, 7.83, 34.76], [2.94, 4.15, 33.94], [5.34, 6.56, 33.97], [0.72, 5.39, 33.0], [5.38, 4.01, 32.84], [2.99, 6.68, 32.66], [0.69, 2.84, 31.98], [2.82, 1.5, 43.04], [5.47, 9.2, 43.05], [0.7, 2.88, 42.73], [2.96, 9.01, 42.05], [5.33, 1.69, 42.04], [0.7, 0.4, 41.4], [5.23, 9.12, 40.59], [3.05, 1.58, 40.59], [0.7, 7.82, 40.01], [2.97, 9.12, 39.37], [5.31, 1.58, 39.36], [0.7, 0.41, 38.77], [2.97, 1.65, 38.01], [5.31, 9.06, 38.02], [0.71, 7.82, 37.3], [5.28, 1.7, 36.61], [3.01, 9.0, 36.6], [0.71, 0.42, 35.98], [2.98, 1.72, 35.34], [5.32, 8.98, 35.34], [0.7, 2.89, 34.77], [3.0, 9.1, 33.94], [5.31, 1.57, 33.93], [0.73, 0.45, 33.19], [5.36, 8.87, 32.66], [2.97, 1.81, 32.66], [0.84, 7.98, 31.97]], "largest_force_eV_per_A": 0.047}, "notes_on_the_results": {"warnings": ["The Fermi level has reached r²SCAN's own conduction band, whose carriers hold it back, so the barriers are less sure. The edges are read just behind the relaxed atoms.", "The joined cell has rearranged, moving an atom of O in Pb₃O₄ by 1.5 Å, and another search could end elsewhere.", "The crystals have begun to react or mix, and the values include that. These atoms have lost at least half of their shortest bonds to their own crystal, and are bonded to the other: 1 O of Pb₃O₄ (from Pb to Si)."]}, "run_times": ["structure search with the learned potential PET-MAD and D3 (152 atoms): 368 s on 16 vCPUs (Intel Xeon).", "r²SCAN+rVV10 potentials and edges of a bulk crystal in our DFT code (14 atoms): 8 s on 16 vCPUs (AMD EPYC).", "HSE06 band edges of a bulk crystal in our DFT code (14 atoms): 11 s on 16 vCPUs (Intel Xeon).", "r²SCAN+rVV10 relaxation of a slab in our DFT code, 5 runs (54 to 152 atoms): 60 to 389 s each on 16 vCPUs (AMD EPYC, Intel Xeon).", "r²SCAN+rVV10 single point of a slab in our DFT code, 2 runs (152 atoms): 208 to 233 s each on 60 vCPUs (AMD EPYC).", "r²SCAN+rVV10 single point of a slab in our DFT code, 3 runs (54 to 98 atoms): 70 to 243 s each on 16 vCPUs (Intel Xeon)."]}